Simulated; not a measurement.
{"material": "Pnma Tl₂BeF₄(001) on I4/mmm Sr₂ZnN₂(001)", "family": "junctions of semiconductors and insulators", "design": {"substrate": "Sr2ZnN2", "film": "Tl2BeF4", "fit": 1}, "method": "One abrupt interface between two stoichiometric slabs in vacuum, at 0 K, with the film strained to the substrate. Indices are on the axes of each space group's standard setting. Each crystal was relaxed beforehand in r²SCAN+rVV10 in VASP. The learned potential PET-MAD ranked its faces and endings, and with D3 chose the arrangement, and but for magnetic metals and some other magnets set the film's thinning and inner displacements and each slab's far face, which DFT holds as they are. r²SCAN+rVV10 in our DFT code (PAW, 480 eV, dipole correction) relaxed up to 6 Å on each side of the interface, and the same atoms of each slab alone, for up to three pairs of endings. The values are those of the pair with the highest work of separation less the cost of its two cuts, which is the potential's less what the bare slabs gain in DFT. Band edges are those of the unstrained bulk crystals in HSE06, plus any spin–orbit shift from r²SCAN in VASP, lined up by the atoms' potentials in each slab's middle, and followed to the interface along any field there.", "check_against_measurements": {"summary": "The valence offsets were compared with published measurements on 103 pairs, whatever face was measured, and the conduction offsets on 40, many of them derived from measured gaps. They were 0.91 and 0.93 eV off (root mean square). Half of the valence offsets were within 0.38 eV, but 19 missed by over 1 eV, and the worst by 3.9 eV. Sorted afterwards, those with a face that is said to be made neutral by a partly filled plane, or with a warning of a field, did no better than predicting no change, and those with a gap of over 6 eV were about 1.2 eV off. The work and the dipole are unchecked. About a fifth of the library was added after this comparison: most of its magnets, ordered alloys and semimetals, every crystal of over 24 atoms, and those with Pr, Nd or a noble gas.", "properties": {"valence offset": {"bar": "missed, with a mean error in a change of 0.92 eV, against a bar of 0.35 and 1.76 for predicting no change", "least_change_taken_as_resolved": "0.95 eV"}, "conduction offset": {"bar": "missed, with a mean error in a change of 0.70 eV, against a bar of 0.35 and 1.42 for predicting no change", "least_change_taken_as_resolved": "0.95 eV"}}}, "known_limit": "Our DFT code often warns that a k-mesh, which is shifted off Γ, lacks the crystal's symmetry. For 107 bulk crystals with that warning, the HSE06 gaps were within 0.1 eV of VASP's. Its effect on the slabs is untested.", "warnings": ["Only those faces of Tl₂BeF₄ that have small cells were tried, so it may have one of lower energy.", "Nothing tests how far the two crystals would react in time, or whether this interface could be grown. Other faces, endings or oxygen contents can give very different values."], "caution": "Some of these results are doubtful; see the notes after them.", "substrate": {"formula": "Sr2ZnN2", "space_group": "I4/mmm", "lattice_lengths_A": [3.841, 3.841, 12.784], "face": "(001)", "cells_in_the_ending": 1, "outer_planes_before_relaxing": "SrN, Zn at 2.0 Å", "on_the_relaxed_bare_face": "each element's outermost atom lies at a depth of 0.0 Å for Sr, 0.2 Å for N and 2.1 Å for Zn", "hse06_gap_eV": 1.62, "r2scan_rvv10_gap_without_spin_orbit_coupling_eV": 1.08, "spin_orbit_coupling_included": true, "bare_ionisation_energy_eV": 2.22, "bare_electron_affinity_eV": 0.6}, "film": {"formula": "Tl2BeF4", "space_group": "Pnma", "lattice_lengths_A": [7.598, 5.732, 10.187], "face": "(001)", "cells_in_the_ending": 1, "outer_planes_before_relaxing": "Tl, F₂ at 0.4 Å, TlBeF₂ at 1.1 Å, TlBeF₂ at 2.8 Å", "on_the_relaxed_bare_face": "each element's outermost atom lies at a depth of 0.0 Å for Tl, 0.9 Å for F and 1.6 Å for Be", "note": "The lattice lengths are the unstrained crystal's, and the bare levels the strained film's.", "hse06_gap_eV": 5.07, "r2scan_rvv10_gap_without_spin_orbit_coupling_eV": 4.61, "spin_orbit_coupling_included": true, "bare_ionisation_energy_eV": 6.8, "bare_electron_affinity_eV": 1.73}, "fit": "2 cells of Tl₂BeF₄(001) on 6 of Sr₂ZnN₂(001), with [100] along [010], in 88.5 Å² and 232 atoms; the film is strained by +1.1% and +0.5% in the plane and −0.9% along its normal", "values": {"valence_offset_eV": -3.8, "conduction_offset_eV": -0.36, "work_of_separation_J_per_m2": 0.7, "shortest_distance_across_A": 2.4, "interface_dipole_eV": 0.78, "alignment": "staggered (type II), with the lower conduction edge in Tl₂BeF₄ and the higher valence edge in Sr₂ZnN₂"}, "standard_errors": {}, "definitions": {"valence_offset_eV": "The film's valence edge less the substrate's.", "conduction_offset_eV": "The film's conduction edge less the substrate's.", "work_of_separation_J_per_m2": "The energy to part the interface into two relaxed slabs, with the film still strained.", "shortest_distance_across_A": "The shortest distance between an atom of the substrate and one of the film.", "interface_dipole_eV": "How far joining raises the film's levels against the substrate's, from where a common vacuum level puts them."}, "search": ["the learned potential PET-MAD, with D3's dispersion, relaxed 32 placings, and has a work of separation of 0.65 J/m² for this one", "Sr₂ZnN₂ ends, before relaxing and in one cell of its face, in SrN, Zn at 2.0 Å", "Tl₂BeF₄ ends, before relaxing and in one cell of its face, in Tl, F₂ at 0.4 Å, TlBeF₂ at 1.1 Å, TlBeF₂ at 2.8 Å"], "other_endings": [], "bonding": "shortest distance across 2.40 Å (Tl–N, the film's atom first); contacts within 1.17 times their covalent radii and 0.7 Å of both atoms' shortest: Tl–N 2.3 per nm² at 2.40–2.42 Å, F–Sr 4.5 per nm² at 2.45–2.69 Å, Be–Sr 1.1 per nm² at 3.12 Å, Tl–Sr 3.4 per nm² at 3.43–3.69 Å", "structure": {"cell_A": [[7.682, 0.0, 0.0], [0.0, 11.524, 0.0], [0.0, 0.0, 57.6]], "symbols": "Sr N Zn N Sr Sr N Zn N Sr Sr N Zn N Sr Sr N Zn N Sr Sr N Zn N Sr Sr N Zn N Sr Sr N Zn N Sr Sr N Zn N Sr Sr N Zn N Sr Sr N Zn N Sr Sr N Zn N Sr Sr N Zn N Sr Sr N Zn N Sr Sr N Zn N Sr Sr N Zn N Sr Sr N Zn N Sr Sr N Zn N Sr Sr N Zn N Sr Sr N Zn N Sr Sr N Zn N Sr Sr N Zn N Sr Sr N Zn N Sr Sr N Zn N Sr Sr N Zn N Sr Tl F F Tl F Be F F Be F Tl F F Tl Tl F F Tl F Be F F Be F Tl F F Tl Tl F F Tl F Be F F Be F Tl F F Tl Tl F F Tl F Be F F Be F Tl F F Tl Tl F F Tl F Be F F Be F Tl F F Tl Tl F F Tl F Be F F Be F Tl F F Tl Tl F F Tl F Be F F Be F Tl F F Tl Tl F F Tl F Be F F Be F Tl F F Tl", "substrate_atoms": 120, "positions_from_the_learned_potential_A": [[3.85, 3.84, 6.52], [1.92, 1.92, 6.81], [1.92, 1.92, 8.63], [1.92, 1.92, 10.46], [3.84, 3.84, 10.64], [1.92, 1.92, 12.98], [3.84, 3.84, 13.18], [3.84, 3.84, 15.0], [3.84, 3.84, 16.83], [1.92, 1.92, 17.03], [3.84, 3.84, 19.37], [1.92, 1.92, 19.57], [1.92, 1.92, 21.4], [1.92, 1.92, 23.22], [3.84, 3.84, 23.42], [1.92, 1.92, 25.77], [3.84, 3.84, 25.86], [7.66, 11.52, 27.7], [7.58, 0.0, 29.49], [1.84, 1.96, 29.92], [3.85, 7.68, 6.52], [1.92, 5.76, 6.81], [1.92, 5.76, 8.63], [1.92, 5.76, 10.46], [3.84, 7.68, 10.64], [1.92, 5.76, 12.98], [3.84, 7.68, 13.18], [3.84, 7.68, 15.0], [3.84, 7.68, 16.83], [1.92, 5.76, 17.03], [3.84, 7.68, 19.37], [1.92, 5.76, 19.57], [1.92, 5.76, 21.4], [1.92, 5.76, 23.22], [3.84, 7.68, 23.42], [1.92, 5.76, 25.77], [3.85, 7.68, 26.03], [7.67, 3.85, 27.76], [7.64, 3.84, 29.57], [1.86, 5.67, 29.92], [3.85, 0.0, 6.52], [1.92, 9.6, 6.81], [1.92, 9.6, 8.63], [1.92, 9.6, 10.46], [3.84, 11.52, 10.64], [1.92, 9.6, 12.98], [3.84, 11.52, 13.18], [3.84, 11.52, 15.0], [3.84, 11.52, 16.83], [1.92, 9.6, 17.03], [3.84, 11.52, 19.37], [1.92, 9.6, 19.57], [1.92, 9.6, 21.4], [1.92, 9.6, 23.22], [3.84, 11.52, 23.42], [1.92, 9.6, 25.8], [3.84, 0.0, 26.02], [7.67, 7.68, 27.71], [7.59, 7.68, 29.5], [1.78, 9.59, 30.04], [0.01, 3.84, 6.52], [5.77, 1.92, 6.81], [5.76, 1.92, 8.63], [5.76, 1.92, 10.46], [7.68, 3.84, 10.64], [5.76, 1.92, 12.98], [7.68, 3.84, 13.18], [7.68, 3.84, 15.0], [7.68, 3.84, 16.83], [5.76, 1.92, 17.03], [7.68, 3.84, 19.37], [5.76, 1.92, 19.57], [5.76, 1.92, 21.4], [5.76, 1.92, 23.22], [7.68, 3.84, 23.42], [5.76, 1.92, 25.76], [7.68, 3.84, 25.94], [3.8, 0.01, 27.84], [3.79, 11.52, 29.68], [5.8, 1.98, 29.82], [0.01, 7.68, 6.52], [5.77, 5.76, 6.81], [5.76, 5.76, 8.63], [5.76, 5.76, 10.46], [7.68, 7.68, 10.64], [5.76, 5.76, 12.98], [7.68, 7.68, 13.18], [7.68, 7.68, 15.0], [7.68, 7.68, 16.83], [5.76, 5.76, 17.03], [7.68, 7.68, 19.37], [5.76, 5.76, 19.57], [5.76, 5.76, 21.4], [5.76, 5.76, 23.22], [7.68, 7.68, 23.42], [5.76, 5.76, 25.77], [0.0, 7.69, 25.89], [3.84, 3.84, 27.68], [3.83, 3.83, 29.46], [5.85, 5.72, 29.94], [0.01, 0.0, 6.52], [5.77, 9.6, 6.81], [5.76, 9.6, 8.63], [5.76, 9.6, 10.46], [7.68, 11.52, 10.64], [5.76, 9.6, 12.98], [7.68, 11.52, 13.18], [7.68, 11.52, 15.0], [7.68, 11.52, 16.83], [5.76, 9.6, 17.03], [7.68, 11.52, 19.37], [5.76, 9.6, 19.57], [5.76, 9.6, 21.4], [5.76, 9.6, 23.22], [7.68, 11.52, 23.42], [5.76, 9.6, 25.76], [0.0, 11.52, 25.89], [3.82, 7.65, 27.86], [3.8, 7.67, 29.7], [5.72, 9.6, 29.76], [0.47, 0.9, 51.08], [6.18, 5.07, 50.47], [6.16, 2.48, 50.47], [3.49, 3.77, 49.99], [0.59, 3.76, 49.88], [6.72, 3.77, 49.83], [2.96, 0.9, 49.87], [6.17, 3.77, 48.35], [2.5, 0.89, 48.4], [0.95, 0.88, 48.34], [5.78, 0.89, 48.13], [3.09, 11.14, 47.71], [3.08, 2.16, 47.7], [0.86, 3.78, 47.14], [4.64, 3.78, 45.86], [6.96, 11.15, 45.44], [6.96, 2.16, 45.45], [1.96, 0.89, 44.87], [4.84, 0.85, 44.87], [6.37, 0.89, 44.77], [2.22, 3.75, 44.61], [6.85, 0.92, 43.28], [2.69, 3.78, 43.12], [4.23, 3.82, 43.01], [7.1, 3.78, 43.02], [2.1, 5.04, 42.45], [2.1, 2.51, 42.44], [4.42, 0.9, 42.03], [0.58, 0.9, 40.82], [5.95, 5.04, 40.4], [5.94, 2.51, 40.4], [3.26, 3.78, 39.82], [0.39, 3.82, 39.83], [6.53, 3.78, 39.72], [3.01, 0.91, 39.56], [6.06, 3.75, 38.23], [2.53, 0.89, 38.07], [0.99, 0.85, 37.97], [5.8, 0.89, 37.97], [3.11, 11.15, 37.39], [3.12, 2.16, 37.4], [0.81, 3.8, 37.02], [4.76, 3.79, 35.66], [7.17, 11.11, 34.99], [7.17, 2.13, 35.18], [2.05, 1.04, 34.92], [4.99, 0.86, 35.05], [6.45, 0.91, 34.54], [2.3, 3.81, 34.43], [6.58, 1.01, 33.0], [2.74, 3.81, 32.93], [4.26, 3.81, 32.82], [7.21, 3.72, 32.79], [2.04, 5.05, 32.27], [2.06, 2.55, 32.28], [4.02, 0.59, 32.11], [0.47, 6.66, 51.08], [6.18, 10.83, 50.47], [6.16, 8.24, 50.47], [3.49, 9.53, 49.99], [0.59, 9.52, 49.88], [6.72, 9.53, 49.83], [2.96, 6.66, 49.87], [6.17, 9.54, 48.35], [2.5, 6.65, 48.4], [0.95, 6.65, 48.34], [5.78, 6.65, 48.13], [3.09, 5.38, 47.71], [3.08, 7.92, 47.7], [0.86, 9.54, 47.14], [4.64, 9.54, 45.86], [6.96, 5.39, 45.44], [6.96, 7.92, 45.45], [1.96, 6.65, 44.87], [4.84, 6.61, 44.87], [6.37, 6.65, 44.77], [2.22, 9.51, 44.61], [6.85, 6.68, 43.28], [2.69, 9.54, 43.12], [4.23, 9.58, 43.01], [7.1, 9.54, 43.02], [2.1, 10.8, 42.45], [2.1, 8.27, 42.44], [4.42, 6.66, 42.03], [0.58, 6.66, 40.82], [5.95, 10.8, 40.4], [5.94, 8.27, 40.4], [3.26, 9.54, 39.82], [0.39, 9.58, 39.83], [6.53, 9.54, 39.72], [3.01, 6.67, 39.56], [6.06, 9.51, 38.23], [2.53, 6.65, 38.07], [0.99, 6.61, 37.97], [5.8, 6.65, 37.97], [3.11, 5.39, 37.39], [3.12, 7.92, 37.4], [0.79, 9.54, 37.01], [4.67, 9.53, 35.78], [7.21, 5.39, 35.0], [7.18, 7.92, 34.79], [2.03, 6.57, 34.9], [5.02, 6.64, 34.97], [6.45, 6.59, 34.38], [2.19, 9.61, 34.62], [6.49, 6.45, 32.82], [2.37, 9.62, 33.13], [3.89, 9.61, 32.78], [6.95, 9.61, 32.95], [1.7, 10.84, 32.43], [1.67, 8.42, 32.42], [3.95, 7.11, 32.12]], "relaxed_positions_A": [[3.85, 3.84, 6.52], [1.92, 1.92, 6.81], [1.92, 1.92, 8.63], [1.92, 1.92, 10.46], [3.84, 3.84, 10.64], [1.92, 1.92, 12.98], [3.84, 3.84, 13.18], [3.84, 3.84, 15.0], [3.84, 3.84, 16.83], [1.92, 1.92, 17.03], [3.84, 3.84, 19.37], [1.92, 1.92, 19.57], [1.92, 1.92, 21.4], [1.92, 1.92, 23.22], [3.84, 3.84, 23.42], [1.92, 1.93, 25.76], [3.84, 3.84, 25.87], [7.66, 11.52, 27.71], [7.59, 0.0, 29.52], [1.82, 1.97, 29.9], [3.85, 7.68, 6.52], [1.92, 5.76, 6.81], [1.92, 5.76, 8.63], [1.92, 5.76, 10.46], [3.84, 7.68, 10.64], [1.92, 5.76, 12.98], [3.84, 7.68, 13.18], [3.84, 7.68, 15.0], [3.84, 7.68, 16.83], [1.92, 5.76, 17.03], [3.84, 7.68, 19.37], [1.92, 5.76, 19.57], [1.92, 5.76, 21.4], [1.92, 5.76, 23.22], [3.84, 7.68, 23.42], [1.92, 5.76, 25.76], [3.84, 7.68, 26.07], [7.65, 3.85, 27.79], [7.62, 3.84, 29.63], [1.84, 5.68, 29.9], [3.85, 0.0, 6.52], [1.92, 9.6, 6.81], [1.92, 9.6, 8.63], [1.92, 9.6, 10.46], [3.84, 11.52, 10.64], [1.92, 9.6, 12.98], [3.84, 11.52, 13.18], [3.84, 11.52, 15.0], [3.84, 11.52, 16.83], [1.92, 9.6, 17.03], [3.84, 11.52, 19.37], [1.92, 9.6, 19.57], [1.92, 9.6, 21.4], [1.92, 9.6, 23.22], [3.84, 11.52, 23.42], [1.91, 9.6, 25.79], [3.84, 0.0, 26.05], [7.66, 7.68, 27.72], [7.6, 7.67, 29.52], [1.76, 9.6, 30.05], [0.01, 3.84, 6.52], [5.77, 1.92, 6.81], [5.76, 1.92, 8.63], [5.76, 1.92, 10.46], [7.68, 3.84, 10.64], [5.76, 1.92, 12.98], [7.68, 3.84, 13.18], [7.68, 3.84, 15.0], [7.68, 3.84, 16.83], [5.76, 1.92, 17.03], [7.68, 3.84, 19.37], [5.76, 1.92, 19.57], [5.76, 1.92, 21.4], [5.76, 1.92, 23.22], [7.68, 3.84, 23.42], [5.75, 1.92, 25.75], [7.68, 3.84, 25.98], [3.8, 0.02, 27.87], [3.79, 11.52, 29.72], [5.79, 1.99, 29.78], [0.01, 7.68, 6.52], [5.77, 5.76, 6.81], [5.76, 5.76, 8.63], [5.76, 5.76, 10.46], [7.68, 7.68, 10.64], [5.76, 5.76, 12.98], [7.68, 7.68, 13.18], [7.68, 7.68, 15.0], [7.68, 7.68, 16.83], [5.76, 5.76, 17.03], [7.68, 7.68, 19.37], [5.76, 5.76, 19.57], [5.76, 5.76, 21.4], [5.76, 5.76, 23.22], [7.68, 7.68, 23.42], [5.75, 5.76, 25.77], [0.0, 7.69, 25.9], [3.83, 3.85, 27.69], [3.82, 3.84, 29.48], [5.84, 5.71, 29.92], [0.01, 0.0, 6.52], [5.77, 9.6, 6.81], [5.76, 9.6, 8.63], [5.76, 9.6, 10.46], [7.68, 11.52, 10.64], [5.76, 9.6, 12.98], [7.68, 11.52, 13.18], [7.68, 11.52, 15.0], [7.68, 11.52, 16.83], [5.76, 9.6, 17.03], [7.68, 11.52, 19.37], [5.76, 9.6, 19.57], [5.76, 9.6, 21.4], [5.76, 9.6, 23.22], [7.68, 11.52, 23.42], [5.77, 9.6, 25.75], [0.0, 11.52, 25.9], [3.82, 7.65, 27.89], [3.8, 7.68, 29.74], [5.73, 9.6, 29.74], [0.5, 0.89, 51.01], [6.21, 5.06, 50.4], [6.19, 2.47, 50.4], [3.52, 3.76, 49.92], [0.62, 3.75, 49.81], [6.75, 3.76, 49.76], [2.99, 0.89, 49.8], [6.19, 3.77, 48.28], [2.53, 0.88, 48.34], [0.97, 0.88, 48.27], [5.81, 0.88, 48.07], [3.12, 11.14, 47.64], [3.11, 2.15, 47.63], [0.89, 3.77, 47.07], [4.67, 3.77, 45.8], [6.99, 11.14, 45.38], [6.99, 2.15, 45.38], [1.99, 0.88, 44.8], [4.86, 0.84, 44.81], [6.4, 0.88, 44.7], [2.24, 3.74, 44.54], [6.88, 0.91, 43.21], [2.72, 3.77, 43.05], [4.25, 3.81, 42.94], [7.12, 3.77, 42.95], [2.13, 5.03, 42.38], [2.13, 2.5, 42.37], [4.45, 0.89, 41.96], [0.61, 0.89, 40.75], [5.97, 5.03, 40.33], [5.97, 2.5, 40.33], [3.28, 3.77, 39.76], [0.42, 3.81, 39.76], [6.56, 3.77, 39.65], [3.04, 0.9, 39.49], [6.09, 3.74, 38.16], [2.56, 0.88, 38.0], [1.02, 0.84, 37.9], [5.83, 0.88, 37.9], [3.14, 11.14, 37.33], [3.14, 2.15, 37.33], [0.84, 3.79, 36.91], [4.79, 3.79, 35.58], [7.21, 11.08, 35.03], [7.2, 2.1, 35.25], [2.09, 1.04, 34.84], [5.03, 0.82, 35.11], [6.49, 0.89, 34.59], [2.32, 3.82, 34.41], [6.64, 0.99, 33.05], [2.75, 3.83, 32.9], [4.26, 3.85, 32.8], [7.23, 3.73, 32.7], [2.02, 5.07, 32.27], [2.06, 2.56, 32.26], [4.03, 0.59, 32.05], [0.5, 6.66, 51.01], [6.21, 10.82, 50.4], [6.19, 8.23, 50.4], [3.52, 9.52, 49.92], [0.62, 9.51, 49.81], [6.75, 9.52, 49.76], [2.99, 6.65, 49.8], [6.19, 9.53, 48.28], [2.53, 6.64, 48.34], [0.97, 6.64, 48.27], [5.81, 6.65, 48.07], [3.12, 5.37, 47.64], [3.11, 7.91, 47.63], [0.89, 9.53, 47.07], [4.67, 9.53, 45.8], [6.99, 5.38, 45.38], [6.99, 7.91, 45.38], [1.99, 6.65, 44.8], [4.86, 6.6, 44.81], [6.4, 6.65, 44.7], [2.24, 9.5, 44.54], [6.88, 6.67, 43.21], [2.72, 9.53, 43.05], [4.25, 9.57, 42.94], [7.12, 9.53, 42.95], [2.13, 10.8, 42.38], [2.13, 8.26, 42.37], [4.45, 6.65, 41.96], [0.61, 6.65, 40.75], [5.97, 10.8, 40.33], [5.97, 8.26, 40.33], [3.28, 9.53, 39.76], [0.42, 9.57, 39.76], [6.56, 9.53, 39.65], [3.04, 6.67, 39.49], [6.09, 9.5, 38.16], [2.56, 6.64, 38.0], [1.02, 6.6, 37.9], [5.83, 6.65, 37.9], [3.14, 5.38, 37.33], [3.14, 7.92, 37.33], [0.82, 9.52, 36.91], [4.67, 9.51, 35.73], [7.28, 5.39, 35.06], [7.23, 7.93, 34.83], [2.08, 6.58, 34.81], [5.09, 6.62, 35.06], [6.5, 6.59, 34.43], [2.2, 9.62, 34.61], [6.54, 6.43, 32.88], [2.37, 9.64, 33.1], [3.89, 9.63, 32.74], [6.97, 9.62, 32.94], [1.7, 10.86, 32.42], [1.67, 8.43, 32.41], [3.96, 7.14, 32.08]], "largest_force_eV_per_A": 0.028}, "notes_on_the_results": {"warnings": ["Alone, the slab of Sr₂ZnN₂ has states deep in its gap, as a face that isn't fully reconstructed does. Its bare levels, the dipole and the work may therefore be far from a real surface's, and so may the line-up where the crystals hardly bond."]}, "run_times": ["structure search with the learned potential PET-MAD and D3 (232 atoms): 605 s on 16 vCPUs (Intel Xeon).", "r²SCAN+rVV10 potentials and edges of a bulk crystal in our DFT code, 2 runs (5 to 28 atoms): 4 to 10 s each on 16 vCPUs (AMD EPYC).", "HSE06 band edges of a bulk crystal in our DFT code (5 atoms): 6 s on 16 vCPUs (AMD EPYC).", "HSE06 band edges of a bulk crystal in our DFT code (28 atoms): 10 s on 60 vCPUs (AMD EPYC).", "r²SCAN+rVV10 relaxation of a slab in our DFT code, 3 runs (112 to 232 atoms): 116 to 801 s each on 16 vCPUs (AMD EPYC).", "r²SCAN+rVV10 single point of a slab in our DFT code, 3 runs (112 to 232 atoms): 56 to 482 s each on 16 vCPUs (AMD EPYC)."]}